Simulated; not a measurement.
{"title": "Ordered monolayers of R–NH₂ (R = phenyl) on bare RuAl(110)", "method": "Plane-wave PAW DFT in VASP 6.6.1, at 0 K with no vibrations. rev-vdW-DF2 relaxed the structures, and r²SCAN+rVV10, optB88-vdW and BEEF-vdW are single points on those. The three vdW-DFs use VASP's recommended PAW datasets at 500 eV, and r²SCAN+rVV10 harder ones at 600 eV. The single points have real-space projectors, a dipole correction and on a metal a finer mesh of k-points than the relaxations. Smearing is Gaussian, of 0.15 eV on a metal and otherwise 0.03, and energies are extrapolated to none. At each density, rigid molecules with extended chains were packed from random starts, the learned potential PET-MAD-S with D3 relaxed and varied the best of those, and DFT relaxed the lowest few. The free molecule is the lowest of up to four conformers, with its chain extended. Further searches started with a ring lying flat on the face, and at each density also with an upright molecule beside it. That one was free to leave the face.", "known_errors": "This kind of calculation missed our marks against measured monolayers, each of which was compared at its measured density, or else at the one with the lowest energy per molecule. For 33 layers the change of work function was off by 0.5 to 0.6 eV (69 to 87%, by the functional), mostly too negative, which is about as poor as guessing one value. Only 8 of those were measured from a clean face, and there rev-vdW-DF2 was off by 0.4 eV (56%). The tilts of 22 were off by 23° (109%), mostly too large. The thicknesses of 13 were off by 18%, and the densities of 18 by 19%, both mostly too small. The energies are unchecked. A second, harder search of 55 random layers found a packing over 0.1 eV lower for 3 of them, by up to 0.3 eV (16%). It moved their changes of work function, which depend strongly on the packing, by about 0.14 eV (12%) on average, and by up to 1.6 eV. Finer k-points moved 16 layers' energies by at most 0.02 eV (0.3% on average). The layer is a perfect crystal with at most three molecules in its cell, on a flat face. So small a cell can space the heads unevenly, which overstates a layer's crowding. A real layer has disordered chains, domains and pinholes, and may rebuild the face, as thiolates do on Cu, Ag and Au by binding adatoms. The search started from the stated form of the head, with acidic protons free to move, so another form may be lower. No barrier to forming the layer, or to its falling apart, was calculated. The energies leave out the entropy that a gas loses on binding, and any solvent, so they don't by themselves say which density forms. ", "face": {"name": "bare RuAl(110)", "made": "The slab was cut from the bulk crystal, with 4 atomic layers. The lowest 2 are held at the bulk's places. It keeps the lattice constants of r²SCAN+rVV10, and was relaxed again in each layer's own cell.", "caveat": "In r²SCAN+rVV10 this slab is slightly lower with weak magnetic moments, which may be an artefact of the functional."}, "molecule": {"formula": "C₆H₇N", "smiles": "Nc1ccccc1", "R": "phenyl"}, "equation": "R–NH₂ → RNH₂*", "notation": "* marks what is on the face, and a negative energy is downhill from the clean face and the gas. A tilt is from the face's normal, and the thickness runs from the clean face's highest atom to each molecule's highest, both other than H, and is averaged over the cell's molecules. The change of work function is that of the vacuum level over the face, against that under the slab.", "layers": [{"molecules_per_nm²": 3.99, "area_per_molecule_Å²": 25.1, "molecules_in_the_cell": 2, "k_points": "6×6", "energy_of_the_equation_per_molecule_eV": {"rev-vdW-DF2": -1.4, "r²SCAN+rVV10": -1.5, "optB88-vdW": -1.4, "BEEF-vdW": -0.81}, "energy_per_area_in_rev-vdW-DF2_eV_per_nm²": -5.6, "change_of_work_function_eV": {"rev-vdW-DF2": -2.14, "r²SCAN+rVV10": -2.22, "optB88-vdW": -2.13, "BEEF-vdW": -2.06}, "work_function_of_the_clean_slab_eV": {"rev-vdW-DF2": 4.94, "r²SCAN+rVV10": 4.82, "optB88-vdW": 4.92, "BEEF-vdW": 4.92}, "tilt_of_each_tail_degrees": [92, 89], "thickness_Å": 4.0, "each_molecule's_bonds_to_the_face_Å": ["C–Ru 2.19, C–Ru 2.24, N–Ru 2.25, C–Ru 2.29, C–Ru 2.29", "none"], "packings_relaxed_with_the_potential": 78, "DFT's_other_packings_above_it_eV_per_molecule": [0.26], "doubts": ["Some of these results are doubtful; see the notes after them."], "notes_on_the_results": {"doubts": ["Not every molecule has a bond to the face, going by distances.", "A ring has leant over, and binds the metal through its own carbons, so its values are unlike an upright layer's, which in BEEF-vdW is often the lower."]}}, {"molecules_per_nm²": 3.19, "area_per_molecule_Å²": 31.3, "molecules_in_the_cell": 2, "k_points": "5×6", "energy_of_the_equation_per_molecule_eV": {"rev-vdW-DF2": -1.52, "r²SCAN+rVV10": -1.68, "optB88-vdW": -1.44, "BEEF-vdW": -0.7}, "energy_per_area_in_rev-vdW-DF2_eV_per_nm²": -4.8, "change_of_work_function_eV": {"rev-vdW-DF2": -1.94, "r²SCAN+rVV10": -2.01, "optB88-vdW": -1.92, "BEEF-vdW": -1.84}, "work_function_of_the_clean_slab_eV": {"rev-vdW-DF2": 4.95, "r²SCAN+rVV10": 4.82, "optB88-vdW": 4.92, "BEEF-vdW": 4.91}, "tilt_of_each_tail_degrees": [89, 43], "thickness_Å": 3.9, "each_molecule's_bonds_to_the_face_Å": ["C–Ru 2.15, C–Ru 2.20, N–Ru 2.23, C–Ru 2.28, C–Al 2.29, C–Ru 2.35, C–Ru 2.55", "N–Ru 2.32"], "packings_relaxed_with_the_potential": 80, "DFT's_other_packings_above_it_eV_per_molecule": [0.2, 0.25], "doubts": ["Some of these results are doubtful; see the notes after them."], "notes_on_the_results": {"doubts": ["A ring has leant over, and binds the metal through its own carbons, so its values are unlike an upright layer's, which in BEEF-vdW is often the lower."]}}], "between_the_densities": {"molecules_per_nm²_with_the_lowest_energy_per_molecule": {"rev-vdW-DF2": 3.19, "r²SCAN+rVV10": 3.19, "optB88-vdW": 3.19, "BEEF-vdW": 3.99}, "one_density_is_within_0.05_eV_of_the_lowest_in_every_method": false, "energy_of_each_added_molecule_eV": {"from 3.19 to 3.99 per nm²": {"rev-vdW-DF2": -0.9, "r²SCAN+rVV10": -0.8, "optB88-vdW": -1.2, "BEEF-vdW": -1.3}}, "note": "An added molecule's energy is a small difference between two layers, which magnifies their errors several times."}, "structure_of_one_layer": {"molecules_per_nm²": 3.19, "cell_Å": [[2.977, 8.42, 0.0], [-5.954, 4.21, 0.0], [0.0, 0.0, 30.0]], "atoms_Å": ["Ru 0.00 6.31 1.00 held", "Al 1.49 4.21 1.00 held", "Ru 0.00 4.21 3.10 held", "Al 1.49 6.31 3.10 held", "Ru -0.01 6.32 5.18", "Al 1.49 8.43 5.29", "Ru -0.03 8.44 7.47", "Al -1.48 2.13 7.27", "Ru -2.98 2.10 1.00 held", "Al 1.49 8.42 1.00 held", "Ru 0.00 8.42 3.10 held", "Al -1.49 2.10 3.10 held", "Ru -2.97 2.10 5.20", "Al -1.48 4.20 5.25", "Ru -2.94 4.23 7.41", "Al -1.49 6.32 7.24", "Ru -2.98 6.31 1.00 held", "Al -1.49 4.21 1.00 held", "Ru -2.98 4.21 3.10 held", "Al -1.49 6.31 3.10 held", "Ru -2.99 6.31 5.21", "Al -1.47 8.42 5.21", "Ru -2.98 8.38 7.29", "Al -1.48 10.55 7.24", "Ru -2.98 10.52 1.00 held", "Al -1.49 8.42 1.00 held", "Ru -2.98 8.42 3.10 held", "Al -1.49 10.52 3.10 held", "Ru -2.97 10.52 5.20", "Al -4.46 4.21 5.26", "Ru -0.06 -0.03 7.59", "Al -4.49 6.26 7.31", "Ru 0.00 2.10 1.00 held", "Al -4.47 4.21 1.00 held", "Ru 0.00 0.00 3.10 held", "Al -4.47 6.31 3.10 held", "Ru 0.00 2.08 5.23", "Al 1.46 4.19 5.21", "Ru 0.05 4.21 7.39", "Al 1.47 6.31 7.14", "N 2.80 4.72 9.44", "C 2.04 5.93 9.50", "C 0.66 5.86 9.24", "C -0.13 7.11 9.31", "C 0.53 8.37 9.55", "C 2.00 8.42 9.59", "C 2.75 7.18 9.60", "H 3.73 4.82 9.87", "H 2.31 3.92 9.84", "H 0.13 4.88 9.39", "H -1.13 6.98 9.75", "H 0.01 9.12 10.17", "H 2.43 9.25 10.16", "H 3.68 7.12 10.18", "N -3.07 4.03 9.72", "C -2.64 4.89 10.75", "C -3.41 6.01 11.10", "C -2.98 6.86 12.12", "C -1.78 6.61 12.80", "C -1.02 5.48 12.46", "C -1.45 4.62 11.45", "H -2.76 3.06 9.84", "H -4.08 4.08 9.55", "H -4.35 6.19 10.58", "H -3.59 7.72 12.41", "H -1.44 7.28 13.59", "H -0.09 5.27 12.99", "H -0.87 3.73 11.19"]}, "run_times": ["rev-vdW-DF2 relaxation of a molecule in VASP, with the learned potential PET-MAD-S choosing the steps (14 atoms): 173 s on 32 vCPUs (AMD EPYC).", "single points of a molecule in VASP, in rev-vdW-DF2, optB88-vdW, BEEF-vdW (14 atoms): 214 s on 32 vCPUs (AMD EPYC).", "single points of a molecule in VASP, in r²SCAN+rVV10 (14 atoms): 139 s on 32 vCPUs (AMD EPYC).", "search over packings with the learned potential PET-MAD-S and D3, 6 runs (60 to 68 atoms): 291 to 539 s each on 32 vCPUs (AMD EPYC, Intel Xeon).", "rev-vdW-DF2 relaxation in VASP, with the learned potential PET-MAD-S choosing the steps, 8 runs (60 to 68 atoms): 693 to 2,761 s each on 32 vCPUs (AMD EPYC, Intel Xeon).", "rev-vdW-DF2 relaxation in VASP, with the learned potential PET-MAD-S choosing the steps, 7 runs (32 to 40 atoms): 639 to 1,631 s each on 16 vCPUs (AMD EPYC, Intel Xeon).", "single points in VASP, in rev-vdW-DF2, optB88-vdW, BEEF-vdW, 3 runs (60 to 68 atoms): 1,722 to 3,588 s each on 32 vCPUs (AMD EPYC, Intel Xeon).", "single points in VASP, in r²SCAN+rVV10, 4 runs (32 to 68 atoms): 1,733 to 3,845 s each on 32 vCPUs (AMD EPYC, Intel Xeon).", "single points in VASP, in rev-vdW-DF2, with spin, 2 runs (60 to 68 atoms): 358 to 855 s each on 32 vCPUs (AMD EPYC, Intel Xeon).", "single points in VASP, in rev-vdW-DF2, optB88-vdW, BEEF-vdW, 3 runs (32 to 40 atoms): 2,070 to 3,586 s each on 16 vCPUs (AMD EPYC)."]}